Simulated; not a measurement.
{"property": "local vibrational modes of a defect", "host": "wurtzite GaN", "formula": "GaN", "defect": "an interstitial F paired with an interstitial H", "symbol": "F_i–H_i", "charge": "0", "space_group_of_the_host": "P6_3mc", "series": ["Local modes of an interstitial H paired with another defect, in wurtzite GaN", "Local modes of F_i–H_i in wurtzite GaN, by charge", "Local modes of F_i–H_i(0) across hosts"], "method": "Every value is calculated by DFT, and not measured, in the plane-wave PAW program VASP 6.6.1, and is in the meta-GGA r²SCAN unless it's under another method's name. The cell has 72 sites, on the lattice of r²SCAN in our DFT code, with one mean-value k-point, a cutoff of 500 eV and the PAW files F_GW_new, Ga_d_GW, H_GW and N_GW_new. Each run began with a rough one in PBEsol. The form and spin that it starts from were the lowest at this charge in HSE06, in a search of many sites, shapes and spins in our DFT code, on an earlier build, in which this charge is stable for some Fermi levels. That leaves out states whose carrier spreads into the host's bands. Such a search misses a lower form in about 4% of cases. r²SCAN relaxed that start, and moved each light atom (H#2 and F#1) by ±0.02 Å along three axes. The other force constants began as the perfect supercell's in r²SCAN, with guessed springs for new bonds. Those that a local mode needs were then calculated, by further moves along it, until at least 95% of it lay along calculated moves. That analysis is by our own code. To compare methods, the screened hybrid HSE06 and the GGAs PBEsol and RPBE were each set to relax the defect in that cell, and to move it there along the highest of those modes, up to three (only the highest of a degenerate set), allowing for a small change in their shape. All keep that one lattice. Each method's own would change its values. A stretch's anharmonic levels solve Schrödinger's equation on r²SCAN's curve along that mode alone. That leaves out its coupling to bends, rotation and the neighbours' own motion, which matters most for H between two atoms or in a strong hydrogen bond. There is no dispersion term, spin–orbit coupling, temperature or zero-point expansion of the lattice.", "lab_check": "For modes of H, r²SCAN passed a check against 43 measured lines, mostly stretches, in Si, Ge, III–V and II–VI compounds and oxides. Taking the anharmonic fundamental where one is given, it was 3.3% off on average and 12% at worst, and its changes between defects in one host were 15% off, with the right sign in all 61 that were over 3%. Ten of those stretches have only a harmonic value, which was 5% too high on average. With the same anharmonic shifts, HSE06 was about 4% off (mostly too high), PBEsol 6% (mostly too low) and RPBE 3%. For modes of heavier atoms, r²SCAN passed a check against 45 measured lines in semiconductors, with none in an oxide. It found no mode for one. Its harmonic values of the rest were 2.0% off on average and 9% at worst, and its changes between defects in one host were 8% off, with the right sign in 269 of the 270 that were over 3%. HSE06 was about 2% off, and PBEsol and RPBE 3 to 4% too low. Over both H and heavier atoms, 45 isotope shifts were 4.6% off. Most of the measured lines were read in abstracts, reviews and tables, and no mode in a gap of the host's bands was among them.", "known_error": "In 95 defects in oxides, nitrides and other crystals with wide gaps, a cell of about twice this size changed local modes by 0.5% on average and 2.6% at most, but for one that relaxed otherwise. A 2×2×2 k-mesh changed those of about 120 defects by 0.2% on average and 3% at most. Harder PAW files at 950 eV changed 115 defects' modes by 0.5% on average and 7% at most. Moving every atom changed three defects' by at most 0.2%. A mode near a band's edge can count as local in one cell and not in another, and one can be missed if it's weakly localised, above all in a gap, or if it lies mostly on a displaced neighbour. Under 1,000 cm⁻¹ HSE06's values, which come from its forces, are now and then rough. ", "definitions": "A local mode here lies outside the perfect crystal's phonon bands (over 1% above their top, or in a gap and 2.5% clear of them), and has at least 30% of its kinetic energy on the light atoms and their neighbours. The defect's other atoms may have modes of their own, which are given apart, and only where they were calculated and lie over 2% above the bands. The point group is that of the atoms within about 3 Å of the defect, to 0.05 Å. Modes that it makes degenerate are given as one, at their mean, since the cell's shape and its k-points can split them, and can lower the point group too. Wavenumbers are harmonic unless they're called anharmonic, and are for each element's commonest isotope. Whether a mode shows in infrared absorption or Raman scattering isn't calculated. A light atom's force constants and own wavenumbers are with every other atom held, along its three principal axes, and aren't lines of a spectrum. Its quartiles are those of the wavenumbers among which its kinetic energy along that axis is shared once all atoms move. Inside the host's bands these are rough, since they rest mostly on the perfect crystal's force constants, and are no sharp lines. A small v is a vacancy.", "structure_in_r²SCAN": {"shape": "One F lies between the sites, with 1 H at 1.91 Å, 5 Ga at 1.95 to 2.52 Å and 5 N at 2.31 to 2.43 Å. One H lies between the sites, with 1 N at 1.01 Å. Those two atoms are 1.91 Å apart. Of the host's other atoms, these have drawn apart: N–Ga from 1.95 to 3.01 Å.", "point_group": "Cs", "atoms_Å": {"F#1": "0.000 0.000 0.000", "H#2": "1.573 -0.907 0.604", "N#3": "1.439 -0.830 1.600", "Ga#4": "1.183 -0.683 -1.396", "Ga#5": "-1.850 -0.750 -0.773", "Ga#6": "-0.267 1.980 -0.775", "N#7": "-0.288 2.076 1.213", "N#8": "-1.946 -0.779 1.216", "N#9": "-0.374 -1.773 -1.612", "N#10": "1.353 1.212 -1.613", "Ga#11": "1.289 1.116 1.859"}, "largest_force_left_eV/Å": 0.006}, "electrons_in_r²SCAN": {"net_spin_μB": 0, "least_gap_within_one_spin_at_the_k_point_eV": 3.61, "energies_of_other_net_spins_above_it_unrelaxed_eV": {"2 μB": 3.56}}, "top_of_the_host's_phonon_bands_in_r²SCAN": "742 cm⁻¹, from the force constants of a perfect cell of 156 sites. Those lack the long-range field of the longest longitudinal optical waves, which may lie higher, or in a gap. Without that field a gap among the optical bands can also close, and a mode in it then isn't listed.", "local_modes": [{"r²SCAN_wavenumber_cm⁻¹": 3555, "degeneracy": 1, "lies": "379% above the host's phonon bands", "motion": "It mainly stretches N#3–H#2.", "shares_of_its_kinetic_energy": {"H#2": 0.94, "N#3": 0.06}, "moves_for_a_longest_of_1": {"H#2": "0.08 -0.05 -1.00", "N#3": "-0.01 0.00 0.07"}, "changes_of_bonds_with_those_moves": {"H#2–N#3": 1.07, "F#1–H#2": -0.23}, "direction_of_H#2's_move": "5° from the c axis", "isotopes_in_r²SCAN": [{"change": "D in place of H at H#2", "wavenumber_cm⁻¹": 2590, "shift_cm⁻¹": -965.3, "ratio_of_H's_to_D's": 1.373}, {"change": "¹⁵N in place of ¹⁴N at N#3", "wavenumber_cm⁻¹": 3548, "shift_cm⁻¹": -7.0}], "anharmonic_in_r²SCAN": {"fundamental_cm⁻¹": 3417, "change_from_the_harmonic_%": -3.9, "first_overtone_cm⁻¹": 6698, "fundamental_with_D_cm⁻¹": 2516, "ratio_of_H's_to_D's": 1.358, "change_in_N#3–H#2_in_Å_and_energy_in_eV": ["-0.255 2.653", "-0.128 0.476", "0.000 0.000", "0.128 0.275", "0.255 0.866", "0.383 1.569"]}, "by_method_cm⁻¹": {"r²SCAN": 3555, "HSE06": 3636, "PBEsol": 3430, "RPBE": 3482}, "methods'_range_as_%_of_their_mean": 5.8}, {"r²SCAN_wavenumber_cm⁻¹": 1030, "degeneracy": 1, "lies": "39% above the host's phonon bands", "motion": "H#2 moves across its bond to N#3: a bend, or wag.", "shares_of_its_kinetic_energy": {"H#2": 0.93, "N#3": 0.04}, "moves_for_a_longest_of_1": {"H#2": "0.86 -0.50 0.13", "N#3": "-0.04 0.02 0.03"}, "changes_of_bonds_with_those_moves": {"F#1–H#2": 0.99}, "direction_of_H#2's_move": "83° from the c axis", "isotopes_in_r²SCAN": [{"change": "D in place of H at H#2", "no_value": "It then mixes with other modes, or no longer counts as local."}, {"change": "¹⁵N in place of ¹⁴N at N#3", "wavenumber_cm⁻¹": 1029, "shift_cm⁻¹": -1.4}], "by_method_cm⁻¹": {"r²SCAN": 1030, "HSE06": 1015, "PBEsol": 979, "RPBE": 1028}, "methods'_range_as_%_of_their_mean": 5.1}, {"r²SCAN_wavenumber_cm⁻¹": 783, "degeneracy": 1, "lies": "6% above the host's phonon bands, but so near them that the longest longitudinal optical waves, which the cell lacks, may reach it", "motion": "H#2 moves across its bond to N#3: a bend, or wag.", "shares_of_its_kinetic_energy": {"H#2": 0.6, "N#3": 0.24}, "moves_for_a_longest_of_1": {"H#2": "-0.46 -0.89 0.02", "N#3": "0.15 0.08 0.03"}, "changes_of_bonds_with_those_moves": {"F#1–N#3": 0.1}, "direction_of_H#2's_move": "89° from the c axis", "isotopes_in_r²SCAN": [{"change": "D in place of H at H#2", "no_value": "It then mixes with other modes, or no longer counts as local."}, {"change": "¹⁵N in place of ¹⁴N at N#3", "wavenumber_cm⁻¹": 778, "shift_cm⁻¹": -4.8}], "by_method_cm⁻¹": {"r²SCAN": 783, "HSE06": 797, "PBEsol": 754, "RPBE": 771}, "methods'_range_as_%_of_their_mean": 5.5}, {"r²SCAN_wavenumber_cm⁻¹": 780, "degeneracy": 1, "lies": "5% above the host's phonon bands, but so near them that the longest longitudinal optical waves, which the cell lacks, may reach it", "shares_of_its_kinetic_energy": {"N#3": 0.63, "H#2": 0.08, "N#7": 0.06, "F#1": 0.06, "N#8": 0.05}, "moves_for_a_longest_of_1": {"F#1": "-0.06 0.02 -0.19", "H#2": "0.77 0.61 0.17", "N#3": "0.55 -0.46 0.26", "N#7": "-0.02 0.23 0.07", "N#8": "-0.19 -0.11 0.05", "N#10": "-0.05 -0.06 -0.05"}, "changes_of_bonds_with_those_moves": {"F#1–H#2": 0.52, "F#1–Ga#4": -0.1, "F#1–Ga#5": -0.12, "F#1–Ga#6": -0.1, "F#1–N#3": 0.87, "F#1–N#7": 0.3, "F#1–N#8": 0.26, "F#1–N#9": -0.15, "F#1–N#10": -0.12}, "isotopes_in_r²SCAN": [{"change": "D in place of H at H#2", "no_value": "It then mixes with other modes, or no longer counts as local."}, {"change": "¹⁵N in place of ¹⁴N at N#3", "wavenumber_cm⁻¹": 766, "shift_cm⁻¹": -14.4}]}, {"r²SCAN_wavenumber_cm⁻¹": 755, "degeneracy": 1, "lies": "2% above the host's phonon bands, but so near them that the longest longitudinal optical waves, which the cell lacks, may reach it", "motion": "It's mostly a motion of other atoms, with under a tenth of its kinetic energy on H#2 and F#1.", "shares_of_its_kinetic_energy": {"N#7": 0.34, "N#8": 0.32, "N#3": 0.08, "F#1": 0.03}, "moves_for_a_longest_of_1": {"F#1": "0.22 -0.13 -0.07", "H#2": "0.04 -0.12 -0.06", "N#3": "-0.41 0.24 -0.15", "N#7": "0.03 0.93 0.35", "N#8": "-0.76 -0.48 0.36", "N#9": "-0.02 -0.16 -0.02", "N#10": "0.13 0.11 -0.02"}, "changes_of_bonds_with_those_moves": {"F#1–H#2": -0.16, "F#1–Ga#4": -0.25, "F#1–Ga#5": 0.11, "F#1–Ga#6": 0.11, "F#1–N#3": -0.59, "F#1–N#7": 1.15, "F#1–N#8": 1.11}}, {"r²SCAN_wavenumber_cm⁻¹": 521, "degeneracy": 1, "lies": "in the gap between the host's phonon bands, from 342 to 538 cm⁻¹", "shares_of_its_kinetic_energy": {"N#3": 0.56, "H#2": 0.12, "Ga#11": 0.06}, "moves_for_a_longest_of_1": {"H#2": "-0.49 -0.87 -0.02", "N#3": "-0.29 -0.52 -0.02", "Ga#11": "0.01 0.08 0.04"}, "isotopes_in_r²SCAN": [{"change": "D in place of H at H#2", "wavenumber_cm⁻¹": 468, "shift_cm⁻¹": -53.0, "ratio_of_H's_to_D's": 1.113}, {"change": "¹⁵N in place of ¹⁴N at N#3", "wavenumber_cm⁻¹": 511, "shift_cm⁻¹": -10.4}]}, {"r²SCAN_wavenumber_cm⁻¹": 478, "degeneracy": 1, "lies": "in the gap between the host's phonon bands, from 342 to 538 cm⁻¹", "shares_of_its_kinetic_energy": {"N#3": 0.57, "F#1": 0.14, "H#2": 0.05, "Ga#11": 0.05}, "moves_for_a_longest_of_1": {"F#1": "-0.25 0.14 -0.27", "H#2": "-0.59 0.31 0.75", "N#3": "-0.35 0.19 0.82", "N#7": "0.04 -0.02 0.03", "N#8": "0.04 -0.02 0.03", "Ga#11": "0.02 -0.08 -0.08"}, "changes_of_bonds_with_those_moves": {"F#1–Ga#5": -0.28, "F#1–Ga#6": -0.28, "F#1–N#3": 0.68}, "isotopes_in_r²SCAN": [{"change": "D in place of H at H#2", "wavenumber_cm⁻¹": 466, "shift_cm⁻¹": -12.3, "ratio_of_H's_to_D's": 1.026}, {"change": "¹⁵N in place of ¹⁴N at N#3", "wavenumber_cm⁻¹": 469, "shift_cm⁻¹": -9.2}]}, {"r²SCAN_wavenumber_cm⁻¹": 417, "degeneracy": 1, "lies": "in the gap between the host's phonon bands, from 342 to 538 cm⁻¹", "motion": "It mainly stretches Ga#4–F#1.", "shares_of_its_kinetic_energy": {"F#1": 0.7, "Ga#4": 0.06, "N#9": 0.04, "N#10": 0.04}, "moves_for_a_longest_of_1": {"F#1": "-0.44 0.27 0.85", "H#2": "-0.25 0.14 0.10", "N#3": "0.03 -0.02 0.15", "Ga#4": "0.06 -0.04 -0.14", "Ga#5": "-0.02 -0.04 -0.06", "Ga#6": "0.02 0.04 -0.06", "N#7": "-0.01 0.15 0.10", "N#8": "-0.13 -0.06 0.10", "N#9": "0.14 0.16 0.16", "N#10": "-0.07 -0.20 0.16"}, "changes_of_bonds_with_those_moves": {"F#1–Ga#4": 1.12, "F#1–N#7": -0.54, "F#1–N#8": -0.53, "F#1–N#9": 0.45, "F#1–N#10": 0.44}, "direction_of_F#1's_move": "31° from the c axis"}], "light_atoms_in_r²SCAN": [{"atom": "H#2", "neighbours_Å": {"N#3": 1.008}, "nearest_N_O_or_F_that_it_faces": "F#1, at 1.91 Å from it and 2.31 Å from N#3, with an angle of 100° at the H", "principal_axes": [{"axis": "-0.08 0.04 1.00", "force_constant_eV/Å²": 44.1, "own_wavenumber_cm⁻¹": 3449, "quartiles_cm⁻¹": [3550, 3550, 3550]}, {"axis": "0.86 -0.50 0.09", "force_constant_eV/Å²": 3.74, "own_wavenumber_cm⁻¹": 1005, "quartiles_cm⁻¹": [1030, 1030, 1030]}, {"axis": "0.50 0.86 0.00", "force_constant_eV/Å²": 1.92, "own_wavenumber_cm⁻¹": 720, "quartiles_cm⁻¹": [670, 780, 780]}], "harmonic_zero_point_energy_saved_by_D_meV": 91}, {"atom": "F#1", "neighbours_Å": {"H#2": 1.914, "Ga#4": 1.953, "Ga#5": 2.141, "Ga#6": 2.143, "N#3": 2.307, "N#7": 2.422, "N#8": 2.423, "N#9": 2.426, "N#10": 2.429}, "principal_axes": [{"axis": "-0.32 0.20 0.92", "force_constant_eV/Å²": 15.0, "own_wavenumber_cm⁻¹": 463, "quartiles_cm⁻¹": [420, 420, 420]}, {"axis": "0.81 -0.45 0.38", "force_constant_eV/Å²": 10.6, "own_wavenumber_cm⁻¹": 390, "quartiles_cm⁻¹": [290, 320, 340]}, {"axis": "-0.50 -0.87 0.02", "force_constant_eV/Å²": 9.66, "own_wavenumber_cm⁻¹": 372, "quartiles_cm⁻¹": [320, 320, 340]}]}], "bonds_by_method_Å": {"H#2–N#3": {"r²SCAN": 1.008, "HSE06": 1.004, "PBEsol": 1.022, "RPBE": 1.014}, "H#2···F#1": {"r²SCAN": 1.914, "HSE06": 1.884, "PBEsol": 1.896, "RPBE": 1.921}, "F#1–H#2": {"r²SCAN": 1.914, "HSE06": 1.884, "PBEsol": 1.896, "RPBE": 1.921}}, "host_crystal": {"primitive_cell_Å": ["3.1839 0.0000 0.0000", "-1.5920 2.7574 0.0000", "0.0000 0.0000 5.1846"], "supercell_matrices": {"72 sites": [[-2, 1, 1], [2, -1, 1], [3, 3, 1]]}}, "run_times": ["r²SCAN relaxation, force constants and local modes, in VASP, in the small cell (74 atoms): 11,136 s on 16 vCPUs (AMD EPYC).", "HSE06 relaxation and displacements, in VASP, in the small cell (74 atoms): 3,163 s on 32 vCPUs (AMD EPYC).", "PBEsol relaxation and displacements, in VASP, in the small cell (74 atoms): 436 s on 16 vCPUs (AMD EPYC).", "RPBE relaxation and displacements, in VASP, in the small cell (74 atoms): 562 s on 16 vCPUs (Intel Xeon).", "r²SCAN single point at another spin, in VASP, in the small cell (74 atoms): 297 s on 16 vCPUs (Intel Xeon)."]}